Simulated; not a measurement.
{"material": "amorphous Ge₃₄Si₁₄S₄₀.₆Se₁₁.₄", "family": "chalcogenide glasses", "design": {"Ge": 34, "As": 0, "Sb": 0, "Si": 14, "Ga": 0, "chalcogens": {"S": 78, "Se": 22}}, "nominal_atomic_percent": {"Ge": 34, "Si": 14, "S": 40.56, "Se": 11.44}, "method": "One small cell of this glass, which a learned potential quenched from the melt. r²SCAN-D3 in the DFT code relaxed the atoms without spin, in a cell whose volume the potential had set, and HSE06 was run on the result. A gap lies between a cell's highest filled and lowest empty levels at Γ. The gap without tail states leaves about four orbitals per hundred atoms out of each band. The formation energy is from the elements' crystals, with no correction. The quench is many orders of magnitude faster than any real melt's, and the glass has no hydrogen or pores, so a deposited film may be denser or lighter. This composition may crystallise or unmix when it is really melted. In tests r²SCAN-D3 lowered the potential's resting cells by 20 to 75 meV/atom, so the potential's structures are approximate.", "check_against_measurements": "None of these values has been checked against measurements.", "atoms_in_the_cell": {"Ge": 27, "S": 32, "Se": 9, "Si": 11}, "shows_crystalline_order": false, "formation_energy_ev_per_atom": -0.291, "r2scan_gap_ev": 1.001, "r2scan_gap_without_tail_states_ev": 1.921, "hse06_gap_ev": 1.446, "hse06_gap_without_tail_states_ev": 2.369, "relaxation": {"converged": true, "steps": 26, "energy_change_ev": -2.098, "largest_force_left_ev_per_angstrom": 0.031}, "structure_from_the_learned_potential": {"cubic_cell_side_angstrom": 12.821, "positions_angstrom": {"Ge": [[9.561, 10.738, 6.215], [11.452, 5.627, 12.216], [5.031, 4.898, 5.116], [7.529, 2.654, 1.291], [11.479, 7.431, 10.583], [10.192, 8.817, 4.638], [10.892, 11.059, 11.173], [8.172, 7.826, 3.548], [9.588, 9.001, 10.645], [3.822, 2.465, 2.532], [9.372, 1.887, 11.167], [0.521, 1.785, 10.234], [10.981, 7.509, 6.705], [12.519, 4.65, 3.242], [0.587, 4.214, 11.367], [11.319, 8.571, 2.457], [8.144, 8.384, 12.591], [4.362, 6.963, 12.606], [7.512, 1.603, 6.242], [6.765, 4.271, 10.711], [6.01, 7.428, 9.794], [5.882, 7.172, 4.34], [8.042, 8.585, 8.721], [12.397, 0.876, 4.64], [11.466, 10.468, 0.765], [3.175, 12.121, 10.549], [11.1, 6.225, 1.759]], "S": [[1.643, 1.891, 3.816], [11.077, 2.651, 3.598], [0.954, 10.603, 0.94], [7.551, 0.435, 2.069], [8.614, 1.306, 8.338], [4.773, 7.54, 2.274], [4.608, 12.209, 8.69], [9.227, 5.116, 11.442], [2.847, 1.951, 7.116], [11.913, 5.919, 8.83], [8.816, 5.722, 2.228], [1.794, 3.725, 0.471], [4.084, 8.453, 9.1], [4.621, 5.449, 7.381], [3.432, 0.636, 1.09], [8.558, 3.732, 5.833], [6.137, 5.252, 0.038], [2.538, 11.842, 5.78], [7.071, 2.147, 11.719], [9.351, 0.148, 5.312], [1.5, 7.085, 1.299], [4.849, 1.142, 4.22], [0.292, 0.803, 12.292], [0.684, 8.453, 10.321], [1.33, 12.083, 9.026], [9.912, 2.336, 0.681], [1.668, 7.345, 7.058], [11.554, 5.413, 5.289], [10.887, 12.215, 2.12], [2.983, 1.802, 10.677], [1.978, 8.938, 3.957], [8.993, 12.309, 11.866]], "Se": [[8.033, 9.541, 1.869], [11.876, 2.278, 6.991], [4.857, 8.752, 5.779], [11.263, 11.522, 7.787], [2.702, 5.315, 4.263], [5.885, 8.878, 11.841], [2.377, 5.283, 10.068], [7.545, 10.581, 7.532], [8.691, 6.836, 7.25]], "Si": [[10.597, 3.525, 5.497], [9.351, 0.303, 1.034], [2.163, 1.732, 12.673], [0.821, 8.928, 2.191], [10.256, 0.647, 7.227], [8.14, 6.043, 0.196], [3.0, 1.024, 5.182], [3.809, 7.396, 7.301], [1.046, 6.8, 9.025], [2.819, 7.187, 3.012], [2.849, 12.716, 7.692]]}}, "structure_relaxed_by_dft": {"cubic_cell_side_angstrom": 12.821, "positions_angstrom": {"Ge": [[9.675, 10.568, 5.722], [11.413, 5.882, 12.281], [5.415, 4.998, 4.901], [7.377, 2.602, 1.303], [11.374, 7.581, 10.493], [10.269, 8.564, 4.364], [10.838, 11.304, 10.868], [8.081, 8.198, 3.301], [9.513, 9.192, 10.264], [3.354, 2.507, 2.921], [9.324, 1.916, 11.21], [0.83, 1.798, 10.198], [10.991, 7.336, 6.644], [12.668, 4.82, 3.323], [0.286, 4.157, 11.469], [11.273, 8.656, 2.144], [8.101, 8.602, 12.285], [4.387, 7.333, 12.512], [7.733, 1.144, 6.289], [6.838, 4.342, 10.618], [6.011, 7.403, 9.571], [5.894, 7.408, 4.232], [7.921, 8.591, 8.36], [0.266, 0.862, 4.069], [11.387, 10.453, 0.409], [3.179, 11.902, 11.103], [10.97, 6.225, 1.894]], "S": [[1.867, 2.492, 4.872], [11.497, 2.69, 3.522], [0.854, 10.412, 0.52], [7.444, 0.362, 2.022], [8.902, 0.715, 8.337], [4.804, 7.988, 2.119], [4.828, 12.012, 9.41], [9.194, 5.129, 11.657], [3.61, 1.941, 7.779], [11.833, 5.897, 8.974], [8.564, 6.059, 2.224], [1.082, 3.713, 0.828], [3.976, 8.319, 8.998], [5.039, 5.541, 7.164], [1.835, 0.584, 2.102], [8.72, 3.292, 5.691], [6.02, 5.452, 12.68], [2.884, 12.019, 6.195], [6.93, 2.258, 11.648], [9.632, 0.027, 5.107], [1.621, 6.997, 1.195], [4.885, 1.366, 4.349], [12.515, 0.837, 12.058], [0.558, 8.572, 10.1], [1.55, 12.108, 9.36], [9.742, 2.348, 0.782], [1.673, 6.839, 7.073], [11.693, 5.199, 5.589], [10.91, 12.092, 1.975], [2.854, 1.65, 11.65], [1.912, 9.043, 3.732], [8.913, 12.387, 11.833]], "Se": [[7.923, 9.807, 1.513], [12.023, 1.971, 7.01], [4.632, 8.812, 5.683], [11.479, 11.015, 7.306], [3.038, 5.493, 4.136], [5.898, 9.104, 11.504], [2.223, 5.367, 10.502], [7.59, 10.408, 6.816], [8.662, 6.714, 7.072]], "Si": [[10.79, 3.264, 5.525], [9.302, 0.253, 1.062], [1.299, 1.657, 0.333], [0.768, 8.851, 1.942], [10.524, 0.249, 7.103], [7.982, 6.309, 0.138], [3.381, 1.227, 5.79], [3.797, 7.253, 7.177], [1.027, 6.718, 9.127], [2.9, 7.343, 2.881], [3.246, 12.672, 8.214]]}}, "run_times": ["a learned potential's quench at 0.5 K/ps in LAMMPS, 4 melts to a run, 4 runs (399 to 401 atoms): 5,073 to 5,360 s each on 4 vCPUs (Intel Xeon).", "a learned potential's quench of 6 small cells in LAMMPS (79 atoms): 214 s on 4 vCPUs (Intel Xeon).", "r²SCAN-D3 relaxation, 6 runs (78 to 79 atoms): 92 to 233 s each on 16 vCPUs (AMD EPYC, Intel Xeon).", "r²SCAN-D3 single point, 6 runs (78 to 79 atoms): 8 to 17 s each on 16 vCPUs (AMD EPYC, Intel Xeon).", "HSE06 single point, 6 runs (78 to 79 atoms): 40 to 47 s each on 16 vCPUs (Intel Xeon)."]}